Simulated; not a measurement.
{"property": "how strain changes a point defect's energies", "host": "polar Hf0.5Zr0.5O2 with its cations ordered", "formula": "HfZrO4", "defect": "Ga on a site of Hf paired with Ta on a site of Hf", "symbol": "Ga_Hf–Ta_Hf", "method": "Plane-wave PAW DFT, in a supercell of 144 sites with one k-point away from Γ, Gaussian smearing of 0.01 eV and no symmetry, at 0 K and without vibrations, dispersion or spin–orbit coupling. Each charge starts from its own lowest site, structure and spin, which a search of many sites, rebonded shapes and random moves had found in r²SCAN and HSE06, without strain and with an older build. HSE06 relaxed the atoms to 0.005 eV/Å without strain, and to 0.01 at each strain of the series. DD-r²SCAN and r²SCAN each moved the atoms again, without strain. Each method has its own lattice and elastic constants, and its cutoff's middle is 510 eV in HSE06, 570 eV in DD-r²SCAN and 570 eV in r²SCAN. DD-r²SCAN is a dielectric-dependent global hybrid on r²SCAN, whose 20.5% of exact exchange is the inverse of r²SCAN's optical permittivity. Each relaxed cell was searched for lower electronic states, with an open shell's net spin held. A strained one starts from the unstrained structure and magnetic order, so another form may come lower under strain. Dipoles come from the stress less the perfect supercell's, averaged over the defect's own symmetry. Charged formation energies have Kumagai and Oba's correction, with r²SCAN's static permittivity and its slope in the strain. Their dipoles take the band edge's own slope, in place of the program's estimated offset.", "known_error": "Against measurements, and as a share of their mean size, HSE06 missed the volumes of 12 dopants in Si, Ge, GaAs and diamond by 20% on average, the pressure shifts of 16 levels in Si, Ge, GaAs and InP by 19%, and the traceless dipoles of 6 defects in Si and diamond by 26%, with every clear sign right. Most of those levels' shifts are largely the band's own. No other host was checked, and so no oxide or nitride.", "definitions": "Strain and stress are positive in tension. The conventional cell's a lies along x and its b in the plane of x and y, and tensors are listed as xx, yy, zz, yz, xz and xy. The elastic dipole is minus the formation energy's slope in the strain, with the atoms' chemical potentials fixed. The relaxation volume is that energy's slope in the pressure, where 1 Å³ is 6.24 meV/GPa. It's the crystal's change of volume at a fixed number of sites. An atom's listed neighbours are only its nearest, and may leave out bonds that are over about a tenth longer. A charged defect's values depend on where its electrons go, and have the Fermi level tied to the valence band's top unless they name the conduction band. Where a strain splits either edge, dipoles and slopes take its mean, while the series takes the highest valence state and the lowest conduction one. Under biaxial strain the crystal is a film on the named plane with a free face, and under uniaxial stress a bar along the named direction with free sides, both by linear elasticity. The values hold only for the printed form and its copies under the host's symmetry. Any form on an unlike site or along an unlike bond wasn't strained, though it can lie close in energy and have slopes of the other sign.", "notes": ["By the search it can also take the charge -5, -4, +1 and +2, at which it wasn't strained.", "All the methods share a supercell and k-point that needn't have the host's symmetry. Where an unpaired electron has nearly equal orbitals to choose from, that can pick one or turn the dipole."], "host_crystal": {"space_group": "Pc", "a_b_c_Å": {"HSE06": [5.256, 5.046, 5.072], "DD-r²SCAN": [5.242, 5.034, 5.059], "r²SCAN": [5.265, 5.051, 5.078]}, "β_in_HSE06_degrees": 90.2, "volume_per_atom_Å3": {"HSE06": 11.21, "DD-r²SCAN": 11.13, "r²SCAN": 11.25}, "bulk_modulus_GPa": {"HSE06": 215, "DD-r²SCAN": 227, "r²SCAN": 214}, "elastic_constants_in_HSE06_GPa": {"C11": 370, "C12": 141, "C13": 105, "C22": 415, "C23": 132, "C25": 3, "C33": 406, "C35": 3, "C44": 95, "C46": -2, "C55": 88, "C66": 130}, "band_gap_eV": {"HSE06": 5.63, "DD-r²SCAN": 6.36, "r²SCAN": 4.47}, "gap_under_pressure_meV_per_GPa": {"HSE06": 10.9, "DD-r²SCAN": 13.5, "r²SCAN": 13.0}, "dipole_to_add_per_unit_charge_for_the_conduction_band_in_HSE06_eV": [-0.3, 3.6, 4.3, 0.0, 0.6, 0.0]}, "states": [{"charge": 0, "net_spin_μB": 0, "structure_in_HSE06": {"point_group_within_0.1_Å": "1", "in_words": "One Ta has 7 O at 1.93 to 2.24 Å, and lies on a site of Hf, which in the perfect crystal has 7 neighbours at a mean 2.15 Å. One Ga has 5 O at 1.94 to 2.07 Å and 1 O at 2.25 Å, and lies 0.21 Å from a site of Hf, which in the perfect crystal has 7 neighbours at a mean 2.15 Å. The host's other largest moves are O by 0.35 Å.", "nearest_atoms_Å": ["Ga 1.37 1.23 0.07", "Ta -1.37 -1.24 -0.07", "O -2.23 -2.83 -0.74", "O 0.36 2.66 -0.77", "O -0.56 -0.12 -1.42", "O 1.79 2.10 1.78", "O -2.66 -0.28 1.17", "O 2.99 2.16 -0.76", "O -0.06 0.13 1.05", "O -0.86 -2.19 1.68", "O 2.17 -0.14 -1.24", "O 0.32 -2.26 -0.71", "O -3.01 -0.28 -1.27", "O 2.56 -0.26 1.27"]}, "Bader_charges_and_volumes_in_HSE06": "Ta +3.11 e and 8.9 Å³; Ga +2.04 e and 7.5 Å³; the perfect host's Hf +2.78 e and 9.7 Å³; the perfect host's O -1.38 e and 11.9 Å³; the perfect host's Zr +2.74 e and 9.8 Å³", "elastic_dipole_eV": {"HSE06": [-1.8, -8.4, -7.5, 1.4, 2.7, 2.7], "DD-r²SCAN": [-2.8, -9.0, -7.9, 1.6, 2.8, 2.8], "r²SCAN": [-1.9, -7.7, -7.0, 1.4, 2.7, 2.7]}, "relaxation_volume_Å3": {"HSE06": -4.2, "DD-r²SCAN": -4.6, "r²SCAN": -4.0}, "slopes_of_the_formation_energy": {"meV_per_%_of_biaxial_strain": {"(0 0 1)": {"HSE06": 59, "DD-r²SCAN": 71, "r²SCAN": 54}}, "meV_per_%_of_strain_under_uniaxial_stress": {"[1 0 0]": {"HSE06": -19, "DD-r²SCAN": -14, "r²SCAN": -17}}}}, {"charge": -1, "net_spin_μB": 1, "structure_in_HSE06": {"point_group_within_0.04_Å": "1", "in_words": "One Ta has 7 O at 1.98 to 2.31 Å, and lies on a site of Hf, which in the perfect crystal has 7 neighbours at a mean 2.15 Å. One Ga has 6 O at 1.94 to 2.23 Å, and lies 0.21 Å from a site of Hf, which in the perfect crystal has 7 neighbours at a mean 2.15 Å. The host's other largest moves are O by 0.33 Å. The largest moments, in μB, are 0.70 on Ta.", "nearest_atoms_Å": ["Ga 1.36 1.24 0.06", "Ta -1.36 -1.24 -0.06", "O 0.36 2.67 -0.78", "O 1.79 2.12 1.76", "O -0.53 -0.12 -1.46", "O -2.28 -2.89 -0.83", "O 2.98 2.16 -0.78", "O -0.86 -2.18 1.69", "O -0.08 0.20 1.09", "O 2.19 -0.15 -1.26", "O -2.75 -0.28 1.21", "O 0.33 -2.31 -0.81", "O 2.54 -0.24 1.24", "O -3.03 -0.24 -1.31"]}, "Bader_charges_and_volumes_in_HSE06": "Ta +2.69 e and 10.3 Å³; Ga +2.04 e and 7.5 Å³", "elastic_dipole_eV": {"HSE06": [-2.0, -2.4, -2.1, 2.7, 2.7, 1.9], "DD-r²SCAN": [-2.4, -2.4, -1.9, 3.1, 2.7, 1.9], "r²SCAN": [-2.1, -2.1, -1.9, 2.6, 2.5, 1.9]}, "relaxation_volume_Å3": {"HSE06": -1.7, "DD-r²SCAN": -1.6, "r²SCAN": -1.5}, "relaxation_volume_with_the_Fermi_level_at_the_conduction_band_Å3": {"HSE06": -3.4, "DD-r²SCAN": -3.8, "r²SCAN": -3.6}, "slopes_of_the_formation_energy": {"meV_per_%_of_biaxial_strain": {"(0 0 1)": {"HSE06": 32, "DD-r²SCAN": 36, "r²SCAN": 30}}, "meV_per_%_of_strain_under_uniaxial_stress": {"[1 0 0]": {"HSE06": 9, "DD-r²SCAN": 13, "r²SCAN": 11}}}}, {"charge": -2, "net_spin_μB": 0, "structure_in_HSE06": {"point_group_within_0.1_Å": "1", "in_words": "One Ga has 1 O at 1.98 Å and 3 O at 2.17 to 2.35 Å, and lies 0.22 Å from a site of Hf, which in the perfect crystal has 7 neighbours at a mean 2.15 Å. One Ta has 7 O at 1.89 to 2.16 Å, and lies on a site of Hf, which in the perfect crystal has 7 neighbours at a mean 2.15 Å. The host's other largest moves are O by 0.79 Å, O by 0.51 Å and O by 0.31 Å.", "nearest_atoms_Å": ["Ga -1.36 1.23 -0.10", "Ta 1.36 -1.23 0.10", "O 0.24 -0.75 -1.35", "O -2.25 2.91 -0.63", "O 0.01 -0.37 1.28", "O 0.53 -3.01 -0.37", "O 3.02 -2.21 -0.60", "O 1.83 -2.24 1.91", "O 2.46 0.19 -1.11", "O 2.55 0.09 1.33", "O 0.52 2.17 -0.65", "O -0.83 2.09 1.92", "O -2.84 0.12 1.35", "O -3.30 -0.16 -1.34"]}, "Bader_charges_and_volumes_in_HSE06": "Ga +1.04 e and 13.5 Å³; Ta +3.04 e and 8.9 Å³", "elastic_dipole_eV": {"HSE06": [11.6, 8.3, -0.5, -4.7, 1.4, -0.8], "DD-r²SCAN": [11.6, 7.7, -1.7, -4.8, 1.7, -1.2], "r²SCAN": [10.9, 7.4, -0.6, -4.3, 1.4, -1.0]}, "relaxation_volume_Å3": {"HSE06": 4.9, "DD-r²SCAN": 4.1, "r²SCAN": 4.4}, "relaxation_volume_with_the_Fermi_level_at_the_conduction_band_Å3": {"HSE06": 1.4, "DD-r²SCAN": -0.3, "r²SCAN": 0.2}, "slopes_of_the_formation_energy": {"meV_per_%_of_biaxial_strain": {"(0 0 1)": {"HSE06": -202, "DD-r²SCAN": -203, "r²SCAN": -187}}, "meV_per_%_of_strain_under_uniaxial_stress": {"[1 0 0]": {"HSE06": -93, "DD-r²SCAN": -95, "r²SCAN": -88}}}}], "levels": [{"transition": "(0/-1)", "above_the_valence_band_eV": {"HSE06": 4.95, "DD-r²SCAN": 5.31, "r²SCAN": 4.2}, "growth_of_its_distance_from_the_valence_band_meV_per_GPa": {"HSE06": 16, "DD-r²SCAN": 19, "r²SCAN": 16}, "growth_of_its_distance_from_the_conduction_band_meV_per_GPa": {"HSE06": -5, "DD-r²SCAN": -5, "r²SCAN": -3}}, {"transition": "(-1/-2)", "notes": ["These charges' lowest forms are different centres, on unlike sites, along unlike axes or with their parts exchanged. So this level and its shifts hold only if the defect can move from one to the other."], "above_the_valence_band_eV": {"HSE06": 5.16, "DD-r²SCAN": 5.8, "r²SCAN": 4.22}, "growth_of_its_distance_from_the_valence_band_meV_per_GPa": {"HSE06": 41, "DD-r²SCAN": 35, "r²SCAN": 37}, "growth_of_its_distance_from_the_conduction_band_meV_per_GPa": {"HSE06": -30, "DD-r²SCAN": -22, "r²SCAN": -24}}], "agreement_of_the_methods": "Each of the defect's volumes and slopes has 3 methods. Of the 15 that aren't close to zero, they differ on the sign of 1 (the volume of the charge -2 at the conduction band), and their range is a median 16% of the largest size. They agree on the order of the charges' volumes.", "series_in_HSE06": {"hydrostatic_pressure": {"volume_change_%": [-1.5, 0.0, 1.5], "pressure_GPa": [3.38, 0.0, -3.06], "band_gap_eV": [5.668, 5.627, 5.598], "charge_0": {"change_in_formation_energy_meV": [-94, 0, 75], "mean_distance_from_Ta_to_its_5_nearest_O_Å": [2.002, 2.004, 2.005], "mean_distance_from_Ga_to_its_5_nearest_O_Å": [2.01, 2.012, 2.014]}, "charge_-1": {"change_in_formation_energy_meV": [-39, 0, 29], "mean_distance_from_Ta_to_its_5_nearest_O_Å": [2.057, 2.061, 2.065], "mean_distance_from_Ga_to_its_5_nearest_O_Å": [2.017, 2.019, 2.02]}, "charge_-2": {"change_in_formation_energy_meV": [87, 0, -100], "mean_distance_from_Ga_to_its_2_nearest_O_Å": [2.057, 2.075, 2.097], "mean_distance_from_Ta_to_its_4_nearest_O_Å": [1.98, 1.988, 1.995]}, "(0/-1)_above_the_valence_band_eV": [5.006, 4.951, 4.905], "(-1/-2)_between_different_centres_above_the_valence_band_eV": [5.285, 5.158, 5.03]}, "biaxial_strain_on_(0 0 1)": {"strain_%": [-2.0, -1.0, 0.0, 1.0, 2.0], "stress_GPa": [-10.21, -4.89, 0.0, 4.36, 8.01], "volume_change_per_unit_strain": 1.42, "band_gap_eV": [5.648, 5.638, 5.627, 5.625, 5.643], "rise_of_the_valence_top_beyond_its_mean_slope_meV": [0, -1, 0, -4, -19], "charge_0": {"change_in_formation_energy_meV": [-199, -80, 0, 35, 10], "mean_distance_from_Ta_to_its_5_nearest_O_Å": [2.004, 2.004, 2.004, 2.002, 1.995], "mean_distance_from_Ga_to_its_5_nearest_O_Å": [2.017, 2.014, 2.012, 2.009, 2.005]}, "charge_-1": {"change_in_formation_energy_meV": [-150, -53, 0, 11, -38], "mean_distance_from_Ta_to_its_5_nearest_O_Å": [2.058, 2.06, 2.061, 2.061, 2.052], "mean_distance_from_Ga_to_its_5_nearest_O_Å": [2.041, 2.024, 2.019, 2.014, 2.008]}, "charge_-2": {"change_in_formation_energy_meV": [303, 181, 0, -210, -428], "mean_distance_from_Ga_to_its_2_nearest_O_Å": [2.028, 2.049, 2.075, 2.096, 2.113], "mean_distance_from_Ta_to_its_4_nearest_O_Å": [1.969, 1.978, 1.988, 1.996, 2.005]}, "(0/-1)_above_the_valence_band_eV": [4.999, 4.978, 4.951, 4.927, 4.904], "(-1/-2)_between_different_centres_above_the_valence_band_eV": [5.612, 5.393, 5.158, 4.937, 4.768], "notes": ["At +2%, the two levels of the charge -1 are in reverse order, so these forms give it no stable range there, though another of its centres might."]}, "uniaxial_stress_along_[1 0 0]": {"strain_%": [-1.0, 0.0, 1.0], "stress_GPa": [-3.24, 0.0, 2.98], "volume_change_per_unit_strain": 0.55, "band_gap_eV": [5.607, 5.627, 5.648], "charge_0": {"change_in_formation_energy_meV": [11, 0, -28], "mean_distance_from_Ta_to_its_5_nearest_O_Å": [2.006, 2.004, 2.001], "mean_distance_from_Ga_to_its_5_nearest_O_Å": [2.013, 2.012, 2.009]}, "charge_-1": {"change_in_formation_energy_meV": [-18, 0, 1], "mean_distance_from_Ta_to_its_5_nearest_O_Å": [2.062, 2.061, 2.06], "mean_distance_from_Ga_to_its_5_nearest_O_Å": [2.021, 2.019, 2.016]}, "charge_-2": {"change_in_formation_energy_meV": [85, 0, -99], "mean_distance_from_Ga_to_its_2_nearest_O_Å": [2.062, 2.075, 2.087], "mean_distance_from_Ta_to_its_4_nearest_O_Å": [1.985, 1.988, 1.99]}, "(0/-1)_above_the_valence_band_eV": [4.923, 4.951, 4.98], "(-1/-2)_between_different_centres_above_the_valence_band_eV": [5.261, 5.158, 5.059]}}, "run_times": ["HSE06 relaxation and search for lower states of the perfect supercell, in the DFT code (144 atoms): 38 s on one H100.", "HSE06 relaxation and search for lower states, in the DFT code, 3 runs (144 atoms): 39 to 58 s each on one H100.", "HSE06 relaxations and searches for lower states under strain of the perfect supercell, in the DFT code, 2 runs (144 atoms): 71 to 140 s each on one H200.", "HSE06 relaxations and searches for lower states under strain of the perfect supercell, in the DFT code (144 atoms): 72 s on one H100.", "HSE06 relaxations and searches for lower states under strain, in the DFT code, 3 runs (144 atoms): 308 to 360 s each on one H100.", "DD-r²SCAN relaxation and search for lower states of the perfect supercell, in the DFT code (144 atoms): 51 s on one H100.", "DD-r²SCAN relaxation and search for lower states, in the DFT code, 3 runs (144 atoms): 50 to 77 s each on one H100.", "r²SCAN relaxation and search for lower states of the perfect supercell, in the DFT code (144 atoms): 185 s on 8 vCPUs (AMD EPYC).", "r²SCAN relaxation and search for lower states, in the DFT code, 3 runs (144 atoms): 415 to 780 s each on 8 vCPUs (AMD EPYC 9755)."]}